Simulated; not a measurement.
{"formula": "Y6PtS4", "space_group": "Cmcm", "property": "orbital make-up of the electronic states", "method": {"name": "r²SCAN, with Löwdin's projections of the states", "program": "our DFT code", "known_error": "In our tests on 61 crystals, our DFT code and VASP agreed within 0.05 eV on a centre and 1 point on a share nine times in ten, but another choice of orbitals often changes a share by 10 to 60% of itself, and typically moves a centre by 0.1 eV, or by 0.3 for an early metal's d and 0.7 for a metal's p."}, "notes": ["Our DFT code projects the states on free atoms' orbitals, made orthogonal by Löwdin's method, and our own script averages over energy, so counts and shares are approximate.", "The values leave out spin–orbit coupling."], "caution": "The crystal's structure or ground state is in some doubt; see the notes after the results.", "structure": {"cell": {"a": 3.856, "b": 12.908, "c": 20.138}, "sites": [["Y", "4a", 0, 0, 0], ["Y", "4c", 0, 0.1737, 0.25], ["Y", "8f", 0, 0.2726, 0.5864], ["Y", "8f", 0, 0.4434, 0.1654], ["Pt", "4c", 0, 0.8357, 0.25], ["S", "8f", 0, 0.0874, 0.1237], ["S", "8f", 0, 0.3607, 0.0392]], "relaxed_in": "r²SCAN", "starting_structure": "a guess, made by putting other elements into another crystal's structure, and relaxing or resizing it with learned potentials"}, "values": {"filled_shells": null, "shares_at_the_fermi_level_percent": null}, "ground_state": {"method": "r²SCAN", "program": "our DFT code", "energy_above_hull_meV_per_atom": 0, "magnetic_order": "ferromagnetic", "kind_of_order_is_decided_in_this_method": false}, "notes_on_the_results": {"notes": ["A run for this analysis departs from the ground state's: a moment differs by 0.46 μB. So one of the two isn't converged, or they are in different states. For that reason its figures, which follow, don't count as the crystal's values. Filled states per atom, of the shells that this analysis covers, with their centre, and in brackets their mean energies around the 10% and the 90% mark: Y 4d, 2.1 electrons at −3.14 eV (−9.24 to −0.32); Pt 5d, 8.9 electrons at −3.44 eV (−3.81 to −3.09); S 3p, 4.6 electrons at −5.38 eV (−6.44 to −4.44). Energies are from the Fermi level, and states are counted down to −12 eV, or −17 for Y 4d and S 3p. A shell may have gaps between its marks, and a little weight in a distant band can pull either one far out. The d shell of Y is wide enough to take in part of its neighbours' states, so its count can be too high.", "A run for this analysis departs from the ground state's: a moment differs by 0.46 μB. So one of the two isn't converged, or they are in different states. For that reason its figures, which follow, don't count as the crystal's values. States at the Fermi level, per eV and per atom of each element: Y 4d 0.642, Pt 5d 0.164 and S 3p 0.071. So the states there are 77% Y 4d, 3% Pt 5d, 6% S 3p and 14% in other orbitals. The d shell of Y is wide enough to take in part of its neighbours' states, so its share can be too high. All the states, of both spins, per eV and atom: 0.455 at the Fermi level. Below it they average 0.480 over 0.3 eV and 0.476 over 1.5 eV, and above it 0.533 and 0.599. Within 1.5 eV of the Fermi level, and averaged over about 0.1 eV, that density is highest (0.82) at +1.35 eV. It is lowest (0.13) at the lower end of that range.", "The remaining notes are on the crystal's structure and ground state.", "The magnetic order is undecided, since a rougher run with opposed spins, which are slight within the atomic spheres, ended near or below parallel spins and wasn't followed up. DFT often gives a metal weak moments that the real one lacks, so this one's may not be real."]}, "run_times": {"this_property": ["Our DFT code, r²SCAN single point with density of states, 4 runs (22 atoms, 1,296-point k-mesh for the density of states, spin-polarised): from 4.5 min (300 k-points) to 8.7 min (675 k-points) on 16 vCPUs (AMD EPYC), summing to 27 min."]}}